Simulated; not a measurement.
{"reaction": "AlH(CH3)2 + F → Al(CH3)2 + HF", "what": "Abstraction in the gas: F takes H from Al.", "about": "One reaction of two uncharged molecules in the gas. The first is a precursor for atomic layer or chemical vapour deposition, a fragment of one or the product of its earlier exchanges, and the other a co-reactant, etchant, by-product or radical that it may meet. Such reactions run where doses overlap, and are only analogues of those on a surface. The reaction was listed by rule, so the same pair may react faster in another way, and its molecules may never have been made. Each is taken as a monomer, though some, such as BH3 and many of Al's, dimerise. Formulas show which atoms are joined, and no multiple bonds.", "method": {"program": "PySCF 2.15.1, in Gaussian basis sets with density fitting. Elements beyond Kr have scalar-relativistic core potentials, and lighter ones no relativity.", "search": "The learned potential OrbMol-v2 searched each molecule's shapes, conformers and spins. It sought the path from random guesses with the bonds half made, and by drawing the free molecules together, and followed each saddle down on both sides. Isomers of one complex are taken to interconvert freely.", "structures": "The lowest few forms of each molecule and the lowest path's saddles were relaxed in ωB97X-D3(BJ), in def2-TZVP with def2-SVP on C and H. So were that path's intermediates, and the reactants' complex and the deepest one where the potential binds them by over 34 kJ/mol, in one whole spin. That functional also gave the harmonic vibrations (by finite differences), the dipoles, the Mayer bond orders and the Hirshfeld charges, whose free atoms are spherical, spin-restricted Hartree–Fock ones.", "energies": "Single points on those structures in def2-TZVPD, with no counterpoise correction. ωB97M-V is the main method, and each molecule has the spin that is lowest in it. Open shells are unrestricted, and so is a singlet saddle, pair's complex or molecule with a partly filled d shell, where ωB97X-D3(BJ) finds that lower. Those states were tested for stability only in that functional, from which the others start. The d⁰ molecules of Cr, Ru and Os were tested too, unless a doubt says otherwise, but are taken as open shells only where all four functionals prefer that by 8 kJ/mol or more, since exact exchange favours it. Other singlet molecules are restricted and untested. r²SCAN has no exact exchange, and usually puts barriers too low. Spin–orbit coupling is left out, but for the levels of free O, OH and halogen atoms, which are from separate first-order PBE0 runs in our DFT code.", "CCSD(T)": "On restricted Hartree–Fock orbitals with a frozen core, in def2-TZVPP, plus MP2's change on going to def2-QZVPP. It isn't extrapolated to a complete basis. Transition metals' outer s and p shells, and the d shells of Ga to Br and In to I, are correlated in these valence bases with no counterpoise correction, which overbinds their saddles and complexes (by up to 26 kJ/mol, or 39%, in a few tests in MP2).", "thermal_terms": "Ideal gases at 1 bar, of rigid rotors with unscaled harmonic vibrations, each in one conformer. The entropy of modes under about 100 cm⁻¹ is damped by Grimme's formula. All the methods share these terms."}, "known_errors": ["Against measurements on small molecules, ωB97M-V missed three of our five marks. Its reaction enthalpies are off by 7 kJ/mol on average (8%) in 27 cases with no transition metal, which passed, and by 20 (24%) in 14 with one, which missed. Its 16 rates of abstraction are off threefold on average, which passed. Its 12 other rates are off twentyfold, and their changes between like cases by 106%, which missed. The worst are its only two of transition metals: Ti(NMe2)4 with NH3 is ten million times too slow, for no known reason, and Fe(CO)4 with H2, which changes spin, 20,000 times too fast. Its 20 activation energies are off by 7 kJ/mol (42%), which missed. In that order CCSD(T), which lacks that Ti case, is off by 6%, 16%, elevenfold, eightfold and 21%. Four more cases have no calculated rate. Nearly all the rates are of silanes and germanes, and none is of Mo, W, Ru, Rh or Ir, nor of an exchange between centres, a silylation, an addition to an oxo or a transfer of O.", "In 47 random cases with a rate, most of them small, a separate search from other random starts gave one over ten times higher in 1 (2%), by 300,000 times, and over ten times lower in 2.", "DFT refines only the potential's lowest saddle for a stage, unless that fails. "], "molecules": {"AlH(CH3)2": {"spin": "singlet", "reacting_bonds": ["Al–H 1.59 Å, order 0.94"], "charges_e": ["Al +0.55"], "dipole_D": 0.75, "symmetry_number": 2}, "F": {"spin": "doublet", "dipole_D": 0.0, "symmetry_number": 1}, "Al(CH3)2": {"spin": "doublet", "charges_e": ["Al +0.37"], "dipole_D": 0.54, "symmetry_number": 2}, "HF": {"spin": "singlet", "reacting_bonds": ["F–H 0.93 Å, order 0.97"], "charges_e": ["F -0.22"], "dipole_D": 1.9, "symmetry_number": 1}}, "reaction_enthalpy_at_298_K_kJ_mol": {"ωB97M-V": -197.1, "PW6B95-D3(BJ)": -208.3, "PBE0-D3(BJ)": -212.6, "r²SCAN-D4": -214.3, "CCSD(T)": -208.5, "range": "17.2 kJ/mol, 8% of their mean size", "signs": "agree"}, "of_which_zero_point_kJ_mol": 5.3, "reaction_entropy_at_298_K_J_mol_K": 9.0, "ωB97M-V_reaction_free_energy_at_1_bar_kJ_mol": {"100 °C": -200.5, "200 °C": -201.5, "300 °C": -202.3, "400 °C": -203.1}, "paths": [{"whole_spin": "doublet", "tries": 264, "path": "The lowest found, which DFT didn't confirm whole, so it has no rate. A lower one may exist.", "stages": [{"no_saddle_in_DFT": "The potential has one between the reactants' complex and the products' complex. DFT converged one from it, but its descents didn't reach those minima.", "electronic_energy_of_the_potentials_saddle_over_the_free_reactants_kJ_mol": {"ωB97M-V": -221.1, "PW6B95-D3(BJ)": -229.9, "PBE0-D3(BJ)": -236.7, "r²SCAN-D4": -251.8, "range": "30.7 kJ/mol, 13% of their mean size", "signs": "agree"}}], "lowest_complexes_found": [{"what": "the reactants' complex", "enthalpy_over_the_free_reactants_at_298_K_kJ_mol": {"ωB97M-V": -344.0, "PW6B95-D3(BJ)": -350.0, "PBE0-D3(BJ)": -343.2, "r²SCAN-D4": -369.8, "range": "26.6 kJ/mol, 8% of their mean size", "signs": "agree"}, "entropy_at_298_K_J_mol_K": -101.6, "parting": ["Al–H 1.59 Å, order 0.94"], "forming": ["F–H 2.76 Å, order 0.00"], "other_bonds_between_the_two": ["Al–F 1.67 Å, order 1.03"], "charge_on_the_first_reactants_atoms_e": 0.32, "spin_on_them": 0.98}]}], "notes_on_the_results": {"doubts": ["At 100 °C and 1 bar a complex's free energy in ωB97M-V is 106 kJ/mol under both the free reactants' and the products'. So once collisions have cooled it the pair can be held there."]}, "run_times": ["search over shapes, conformers and spins, with the learned potential OrbMol-v2, 3 runs (2 to 10 atoms): 12 to 23 s each on 4 vCPUs (AMD EPYC).", "ωB97X-D3(BJ) relaxations and vibrations, and single points in four functionals, in PySCF, 4 runs (1 to 10 atoms): 7 to 219 s each on 4 vCPUs (AMD EPYC, Intel Xeon).", "search for a reaction's path, with the learned potential OrbMol-v2, 2 runs (11 atoms): 220 to 346 s each on 16 vCPUs (AMD EPYC).", "ωB97X-D3(BJ) saddle search and vibrations, and single points in four functionals, in PySCF (11 atoms): 2,366 s on 4 vCPUs (Intel Xeon).", "ωB97X-D3(BJ) relaxation of a complex, its vibrations, and single points in four functionals, in PySCF (11 atoms): 481 s on 4 vCPUs (Intel Xeon).", "CCSD(T) in a triple-zeta basis, and MP2 in that and a quadruple-zeta one, in PySCF, 3 runs (1 to 10 atoms): 4 to 158 s each on 4 vCPUs (AMD EPYC, Intel Xeon).", "CCSD(T) in a triple-zeta basis, and MP2 in that and a quadruple-zeta one, in PySCF (9 atoms): 197 s on 8 vCPUs (AMD EPYC)."]}